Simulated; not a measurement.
{"formula": "Mg2GaSi", "space_group": "Amm2", "property": "plasma frequency and Fermi velocity", "method": {"name": "r²SCAN", "program": "The DFT code and BoltzTraP2 26.3.1", "known_error": "In our tests on 28 metals, its plasma frequencies missed the measured ones by 13% in the median and were mostly too high, most of all in the magnets Fe and FeSn, at 1.7 and 2.6 times the measured."}, "notes": ["BoltzTraP2 interpolated the bands from 440 irreducible k-points. The sums over the Fermi surface are at 300 K, without spin–orbit coupling. The plasma frequency is Drude's, unscreened. All electrons are taken to have one mean free path λ, which isn't calculated. Correlations that make electrons heavier are left out."], "structure": {"cell": {"a": 3.917, "b": 4.109, "c": 9.531}, "sites": [["Mg", "2a", 0, 0, 0], ["Mg", "2b", 0.5, 0, 0.2761], ["Ga", "2a", 0, 0, 0.7168], ["Si", "2b", 0.5, 0, 0.5598]], "relaxed_in": "r²SCAN", "starting_structure": "a guess, made by putting other elements into another crystal's structure, and relaxing or resizing it with learned potentials"}, "values": {"plasma_frequency_eV": 4.85, "rms_fermi_velocity_1e5_m_per_s": 10.5, "resistivity_times_mean_free_path_1e-16_ohm_m2": 22.5, "lowest_plasma_frequency_eV": 4.0, "highest_plasma_frequency_eV": 6.03, "resistivity_times_mean_free_path_along_best_axis_1e-16_ohm_m2": 15.8, "resistivity_times_mean_free_path_along_worst_axis_1e-16_ohm_m2": 29.5}, "ground_state": {"method": "r²SCAN", "program": "dft", "energy_above_hull_meV_per_atom": 46, "magnetic_order": "none"}, "notes_on_the_results": {"notes": ["The plasma frequency is 6.03 eV along b, 4.26 along a and 4.00 along c, with a root mean square of 4.85. On their own k-mesh, these sums have 0.16 states per eV and atom at the Fermi level.", "The resistivity times λ is 15.8 × 10⁻¹⁶ Ω m² along b, 27.8 along a and 29.5 along c, with a harmonic mean of 22.5."]}, "run_times": {"this_property": ["r²SCAN single point with band energies, 3 runs (4 atoms, 560 k-points): from 13 s (bands at 168 k-points) to 18 s (bands at 320 k-points) on 4 vCPUs (AMD EPYC), summing to 46 s.", "BoltzTraP2, band interpolation and Boltzmann transport, 2 runs (4 atoms, 4 bands): 8 s (168 irreducible k-points) and 8 s (440 irreducible k-points) on 4 vCPUs (AMD EPYC).", "Together these used 4.1 vCPU-minutes."]}}